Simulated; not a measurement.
{"material": "I4/mcm Pt₃Ge(101) on P4₂/mnm SnO₂(101)", "family": "metals on semiconductors and insulators", "design": {"substrate": "SnO2", "film": "Pt3Ge", "fit": 1}, "method": "One abrupt interface between two stoichiometric slabs in vacuum, at 0 K, with the film strained to the substrate. Each crystal was relaxed beforehand in r²SCAN+rVV10 in VASP. The learned potential PET-MAD ranked its faces and endings, and with D3 chose the arrangement, and but for a ferromagnet set the film's thinning and inner displacements and each slab's far face, which DFT holds as they are. r²SCAN+rVV10 in our DFT code (PAW, 480 eV, dipole correction) relaxed up to 6 Å on each side of the interface, and the same atoms of each slab alone, for up to three pairs of endings. The values are those of the pair with the highest work of separation less what its two cuts cost in the potential. Band edges are those of the unstrained bulk crystals in HSE06, plus any spin–orbit shift from r²SCAN in VASP, lined up by the atoms' potentials in each slab's middle, and followed to the interface along any field there.", "check_against_measurements": {"summary": "The barriers were compared with published measurements on 249 pairs, whatever face was measured and with a pair's two barriers related by its measured gap, and were 0.45 eV off for electrons and 0.53 for holes (root mean square), with the largest misses on wide gaps. Their differences between two substrates under one metal beat predicting none, though for electrons only narrowly without the gaps of over 5 eV, but those between two metals on one substrate didn't: they were 0.44 eV off against 0.38, though 70% of those measured at 0.2 eV or more had the right sign. The works were compared with those of 62 pairs, mostly from liquid drops on ceramics or glass and then raised by 28% (the median by which the solid metals' calculated surface energies exceed their liquids' measured surface tensions), and were 0.76 J/m² too high on average, most of all on nitrides, SiC and diamond, and their differences were worse than predicting none (1.04 against 0.54 J/m²). The dipole is unchecked. Where two metals' barriers were calculated to differ by 0.65 eV or more, the measured difference was typically a third of that, so a ranking of metals is the calculation's, and may not hold in real contacts. The 25 electron barriers that were calculated at 0.6 eV or less, with 1.5 eV or more for holes, were 0.5 eV too low on average. About a fifth of the library was added after this comparison: most of its magnets, ordered alloys and semimetals, every crystal of over 24 atoms, and those with Pr, Nd or a noble gas. Eleven electron barriers with those metals, seven of them Cr's, were then 0.77 eV off, or 0.43 without Cr on BN, which was 2.2 eV too low. Three more were stopped unfinished.", "properties": {"electron barrier": {"bar": "missed, with an error in a change of substrate of 0.63 eV, against a bar of 0.40 and 1.31 for predicting no change", "least_change_taken_as_resolved": "0.65 eV"}, "hole barrier": {"bar": "missed, with an error in a change of substrate of 0.80 eV, against a bar of 0.40 and 1.71 for predicting no change", "least_change_taken_as_resolved": "0.8 eV"}}, "failed": {"a barrier's change between two metals on one substrate": "an error of 0.44 eV, against a bar of 0.40 and 0.38 for predicting no change", "work of separation": "an error in a change of 1.04 J/m², against a bar of 0.45 and 0.54 for predicting no change"}}, "known_limit": "Against measurements of liquid metals on crystals with a gap, this method's works of separation did worse than predicting no change. They are those of ideal, clean faces, and can be many times the measured ones, above all on diamond, SiC and nitrides.", "warnings": ["Nothing tests whether the two crystals would react, or whether this interface could be grown. Other faces, endings or oxygen contents can give very different values."], "caution": "Some of these results are doubtful; see the notes after them.", "substrate": {"formula": "SnO2", "space_group": "P4_2/mnm", "lattice_lengths_A": [4.752, 4.752, 3.205], "face": "(101)", "cells_in_the_ending": 1, "outer_planes_before_relaxing": "O₂, Sn₂ at 0.8 Å, O₂ at 1.6 Å, O₂ at 2.7 Å", "hse06_gap_eV": 2.85, "spin_orbit_coupling_included": true, "bare_ionisation_energy_eV": 8.7, "bare_electron_affinity_eV": 5.85}, "film": {"formula": "Pt3Ge", "space_group": "I4/mcm", "lattice_lengths_A": [5.519, 5.519, 7.98], "face": "(101)", "cells_in_the_ending": 1, "outer_planes_before_relaxing": "Pt₂Ge, Pt at 0.5 Å, Pt₂Ge at 2.4 Å, Pt at 2.8 Å", "bare_work_function_eV": 5.32}, "fit": "2 cells of Pt₃Ge(101) on 2 of SnO₂(101), with [11-1] along [10-1], in 54.5 Å² and 132 atoms; the film is strained by +2.8% and −1.1% in the plane and −0.3% along its normal", "values": {"electron_barrier_eV": 0.45, "hole_barrier_eV": 2.4, "work_of_separation_J_per_m2": 2.04, "shortest_distance_across_A": 1.84, "interface_dipole_eV": -0.98}, "standard_errors": {}, "definitions": {"electron_barrier_eV": "The substrate's conduction edge less the Fermi level.", "hole_barrier_eV": "The Fermi level less the substrate's valence edge.", "work_of_separation_J_per_m2": "The energy to part the interface into two relaxed slabs, with the film still strained.", "shortest_distance_across_A": "The shortest distance between an atom of the substrate and one of the film.", "interface_dipole_eV": "How far joining raises the film's levels against the substrate's, from where a common vacuum level puts them."}, "search": ["the learned potential PET-MAD, with D3's dispersion, relaxed 32 placings, and has a work of separation of 2.05 J/m² for this one", "SnO₂ ends, before relaxing and in one cell of its face, in O₂, Sn₂ at 0.8 Å, O₂ at 1.6 Å, O₂ at 2.7 Å", "Pt₃Ge ends, before relaxing and in one cell of its face, in Pt₂Ge, Pt at 0.5 Å, Pt₂Ge at 2.4 Å, Pt at 2.8 Å"], "other_endings": [], "bonding": "shortest distance across 1.84 Å (Ge–O, the film's atom first); contacts within 1.17 times their covalent radii and 0.7 Å of both atoms' shortest: Ge–O 3.7 per nm² at 1.84–1.85 Å, Pt–O 3.7 per nm² at 2.07 Å, Pt–Sn 7.3 per nm² at 2.76–2.88 Å", "structure": {"cell_A": [[0.0, 5.732, 0.0], [-9.504, 0.0, 0.0], [0.0, 0.0, 44.8]], "symbols": "O O Sn Sn O O O O Sn Sn O O O O Sn Sn O O O O Sn Sn O O O O Sn Sn O O O O Sn Sn O O O O Sn Sn O O O O Sn Sn O O O O Sn Sn O O O O Sn Sn O O O O Sn Sn O O O O Sn Sn O O O O Sn Sn O O O O Sn Sn O O Pt Pt Ge Pt Pt Pt Ge Pt Pt Pt Ge Pt Pt Pt Ge Pt Pt Pt Ge Pt Pt Pt Ge Pt Pt Pt Ge Pt Pt Pt Ge Pt Pt Pt Ge Pt Pt Pt Ge Pt Pt Pt Ge Pt Pt Pt Ge Pt", "substrate_atoms": 84, "positions_from_the_learned_potential_A": [[-3.26, 3.85, 6.96], [-3.88, 0.99, 6.96], [-4.57, 5.09, 7.83], [-2.56, 2.23, 7.83], [-1.47, 0.51, 8.53], [-0.91, 3.38, 8.53], [-3.3, 2.03, 9.71], [-3.83, 4.89, 9.72], [-4.78, 3.22, 10.44], [-2.34, 0.36, 10.44], [-1.45, 4.43, 11.26], [-0.93, 1.57, 11.26], [-3.3, 0.23, 12.29], [-3.83, 3.1, 12.29], [-4.75, 1.44, 13.1], [-2.38, 4.3, 13.1], [-1.45, 2.64, 13.91], [-0.92, 5.51, 13.91], [-3.3, 4.17, 14.95], [-3.83, 1.31, 14.95], [-4.75, 5.38, 15.76], [-2.38, 2.51, 15.76], [-1.45, 0.85, 16.57], [-0.92, 3.71, 16.57], [-3.3, 2.38, 17.6], [-3.83, 5.25, 17.6], [-4.75, 3.58, 18.41], [-2.38, 0.72, 18.41], [-1.45, 4.79, 19.23], [-0.92, 1.92, 19.23], [-3.29, 0.59, 20.27], [-3.85, 3.45, 20.27], [-4.77, 1.78, 21.07], [-2.36, 4.65, 21.06], [-1.48, 2.99, 21.91], [-0.91, 0.12, 21.9], [-3.3, 4.55, 22.89], [-3.83, 1.69, 22.91], [-4.68, 0.02, 23.76], [-2.44, 2.9, 23.74], [-1.34, 1.28, 24.48], [-0.92, 4.08, 24.45], [-8.01, 3.85, 6.96], [-8.63, 0.99, 6.96], [-9.32, 5.09, 7.83], [-7.31, 2.23, 7.83], [-6.22, 0.51, 8.53], [-5.66, 3.38, 8.53], [-8.05, 2.03, 9.71], [-8.58, 4.89, 9.72], [-0.03, 3.22, 10.44], [-7.1, 0.36, 10.44], [-6.2, 4.43, 11.26], [-5.68, 1.57, 11.26], [-8.05, 0.23, 12.29], [-8.58, 3.1, 12.29], [0.0, 1.44, 13.1], [-7.13, 4.3, 13.1], [-6.2, 2.64, 13.91], [-5.68, 5.51, 13.91], [-8.05, 4.17, 14.95], [-8.58, 1.31, 14.95], [0.0, 5.38, 15.76], [-7.13, 2.51, 15.76], [-6.2, 0.85, 16.57], [-5.68, 3.71, 16.57], [-8.05, 2.38, 17.6], [-8.58, 5.25, 17.6], [0.0, 3.58, 18.41], [-7.13, 0.72, 18.41], [-6.2, 4.79, 19.23], [-5.68, 1.92, 19.23], [-8.03, 0.58, 20.27], [-8.59, 3.45, 20.27], [-0.03, 1.78, 21.05], [-7.09, 4.64, 21.06], [-6.23, 2.97, 21.9], [-5.64, 0.11, 21.92], [-8.04, 4.52, 22.87], [-8.59, 1.65, 22.87], [-9.42, 5.71, 23.71], [-7.23, 2.84, 23.73], [-6.26, 1.17, 24.45], [-5.7, 4.06, 24.43], [-4.01, 2.96, 37.84], [-6.12, 4.88, 37.64], [-8.78, 3.38, 37.81], [-6.64, 2.09, 37.44], [-8.94, 1.99, 35.65], [-4.57, 1.94, 35.41], [-7.1, 0.33, 35.72], [-6.76, 3.61, 35.06], [-1.04, 3.15, 33.61], [-7.93, 1.95, 33.12], [-5.4, 3.52, 33.07], [-8.23, 4.81, 32.91], [-5.84, 1.9, 31.19], [-6.17, 4.79, 31.06], [-8.6, 3.26, 30.93], [-3.61, 3.65, 30.64], [-7.13, 2.82, 28.97], [-4.51, 1.79, 28.76], [-7.21, 0.38, 28.47], [-5.23, 4.73, 28.52], [-8.59, 0.21, 26.35], [-8.12, 3.18, 26.33], [-5.8, 3.91, 26.26], [-1.19, 4.26, 26.51], [-8.77, 0.09, 37.84], [-1.36, 2.02, 37.64], [-4.03, 0.51, 37.81], [-1.89, 4.95, 37.44], [-4.19, 4.85, 35.65], [-9.33, 4.81, 35.41], [-2.35, 3.19, 35.72], [-2.01, 0.75, 35.06], [-5.79, 0.28, 33.61], [-3.18, 4.81, 33.12], [-0.65, 0.65, 33.07], [-3.48, 1.94, 32.91], [-1.09, 4.77, 31.19], [-1.42, 1.9, 30.97], [-3.8, 0.43, 30.9], [-8.35, 0.77, 30.63], [-2.36, 5.67, 28.87], [-9.22, 4.63, 28.8], [-2.42, 3.21, 28.51], [-0.42, 1.87, 28.3], [-3.47, 2.72, 26.28], [-3.79, 5.64, 26.33], [-1.56, 0.99, 26.28], [-6.01, 1.4, 26.49]], "relaxed_positions_A": [[-3.26, 3.85, 6.96], [-3.88, 0.99, 6.96], [-4.57, 5.09, 7.83], [-2.56, 2.23, 7.83], [-1.47, 0.51, 8.53], [-0.91, 3.38, 8.53], [-3.3, 2.03, 9.71], [-3.83, 4.89, 9.72], [-4.78, 3.22, 10.44], [-2.34, 0.36, 10.44], [-1.45, 4.43, 11.26], [-0.93, 1.57, 11.26], [-3.3, 0.23, 12.29], [-3.83, 3.1, 12.29], [-4.75, 1.44, 13.1], [-2.38, 4.3, 13.1], [-1.45, 2.64, 13.91], [-0.92, 5.51, 13.91], [-3.3, 4.17, 14.95], [-3.83, 1.31, 14.95], [-4.75, 5.38, 15.76], [-2.38, 2.51, 15.76], [-1.45, 0.85, 16.57], [-0.92, 3.71, 16.57], [-3.3, 2.38, 17.6], [-3.83, 5.25, 17.6], [-4.75, 3.58, 18.41], [-2.38, 0.72, 18.41], [-1.45, 4.79, 19.23], [-0.92, 1.92, 19.23], [-3.28, 0.58, 20.27], [-3.84, 3.44, 20.26], [-4.76, 1.77, 21.07], [-2.35, 4.63, 21.07], [-1.49, 2.94, 21.89], [-0.89, 0.09, 21.88], [-3.28, 4.51, 22.91], [-3.81, 1.64, 22.92], [-4.67, -0.03, 23.76], [-2.42, 2.84, 23.77], [-1.32, 1.21, 24.47], [-0.88, 4.03, 24.36], [-8.01, 3.85, 6.96], [-8.63, 0.99, 6.96], [-9.32, 5.09, 7.83], [-7.31, 2.23, 7.83], [-6.22, 0.51, 8.53], [-5.66, 3.38, 8.53], [-8.05, 2.03, 9.71], [-8.58, 4.89, 9.72], [-0.03, 3.22, 10.44], [-7.1, 0.36, 10.44], [-6.2, 4.43, 11.26], [-5.68, 1.57, 11.26], [-8.05, 0.23, 12.29], [-8.58, 3.1, 12.29], [0.0, 1.44, 13.1], [-7.13, 4.3, 13.1], [-6.2, 2.64, 13.91], [-5.68, 5.51, 13.91], [-8.05, 4.17, 14.95], [-8.58, 1.31, 14.95], [0.0, 5.38, 15.76], [-7.13, 2.51, 15.76], [-6.2, 0.85, 16.57], [-5.68, 3.71, 16.57], [-8.05, 2.38, 17.6], [-8.58, 5.25, 17.6], [0.0, 3.58, 18.41], [-7.13, 0.72, 18.41], [-6.2, 4.79, 19.23], [-5.68, 1.92, 19.23], [-8.03, 0.57, 20.27], [-8.58, 3.45, 20.26], [-0.01, 1.77, 21.05], [-7.08, 4.63, 21.06], [-6.21, 2.95, 21.9], [-5.62, 0.08, 21.89], [-7.99, 4.5, 22.9], [-8.57, 1.64, 22.88], [-9.4, 5.68, 23.69], [-7.19, 2.81, 23.75], [-6.23, 1.11, 24.4], [-5.64, 4.02, 24.45], [-4.31, 3.29, 37.87], [-6.41, 5.22, 37.67], [-9.07, 3.71, 37.84], [-6.93, 2.42, 37.48], [-9.23, 2.32, 35.68], [-4.87, 2.27, 35.45], [-7.4, 0.66, 35.75], [-7.05, 3.94, 35.09], [-1.33, 3.48, 33.65], [-8.22, 2.28, 33.15], [-5.69, 3.85, 33.1], [-8.53, 5.14, 32.95], [-6.13, 2.23, 31.22], [-6.43, 5.11, 31.08], [-8.99, 3.52, 31.07], [-3.84, 3.9, 30.57], [-7.55, 3.39, 29.12], [-4.99, 2.24, 28.76], [-7.33, 0.97, 28.49], [-5.48, 5.07, 28.51], [-8.49, 0.15, 26.41], [-8.0, 3.1, 26.37], [-5.63, 3.84, 26.29], [-1.0, 4.13, 26.42], [-9.06, 0.42, 37.87], [-1.66, 2.35, 37.67], [-4.32, 0.84, 37.84], [-2.18, 5.29, 37.48], [-4.48, 5.19, 35.68], [-9.62, 5.14, 35.45], [-2.65, 3.52, 35.75], [-2.3, 1.08, 35.09], [-6.08, 0.61, 33.65], [-3.47, 5.14, 33.15], [-0.94, 0.99, 33.1], [-3.78, 2.27, 32.95], [-1.38, 5.1, 31.22], [-1.69, 2.22, 31.02], [-4.21, 0.67, 31.04], [-8.61, 1.02, 30.6], [-2.8, 6.26, 29.04], [-9.72, 5.05, 28.8], [-2.45, 3.78, 28.52], [-0.58, 2.09, 28.34], [-3.35, 2.62, 26.48], [-3.66, 5.52, 26.41], [-1.43, 0.92, 26.28], [-5.89, 1.3, 26.44]], "largest_force_eV_per_A": 0.034}, "notes_on_the_results": {"warnings": ["The interface has rearranged, moving an atom of Pt in Pt₃Ge by 1.2 Å. The work includes that, and another search could end elsewhere."]}, "run_times": ["structure search with the learned potential PET-MAD and D3 (132 atoms): 381 s on 16 vCPUs (Intel Xeon).", "r²SCAN+rVV10 potentials and edges of a bulk crystal in our DFT code (6 atoms): 6 s on 16 vCPUs (Intel Xeon).", "HSE06 band edges of a bulk crystal in our DFT code (6 atoms): 5 s on 16 vCPUs (AMD EPYC).", "r²SCAN+rVV10 relaxation of a slab in our DFT code, 3 runs (48 to 132 atoms): 81 to 1,687 s each on 16 vCPUs (Intel Xeon).", "r²SCAN+rVV10 single point of a slab in our DFT code, 3 runs (48 to 132 atoms): 54 to 659 s each on 16 vCPUs (AMD EPYC)."]}